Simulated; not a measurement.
{"series": "Fe clusters on Rh(111)", "what_changes": "the number of atoms", "about": "These values are gathered from the members' own records, and the series may have further members that aren't given here. A pair of members is compared in the methods that have both. The methods disagree on it if two put it in opposite orders, each by more than any stated margin, and it's otherwise too close to tell if one is within that margin. Signs are counted likewise. A percentage is null where the mean size is within the margin. Agreement between methods doesn't show that they're right.", "quantities": [{"quantity": "binding of the last atom, against a lone adatom, in eV", "methods_and_checks": ["Slab DFT in our DFT code, on the lowest flat and heaped clusters that a search with learned potentials and DFT found. Each semilocal method relaxed those, and any hybrid's or VASP's values are single points. A positive binding is a gain. One that breaks or much stretches a bond of the slab counts as reacted, and is used only where no other was found, or where most clusters react. A cluster is heaped if an atom sits on top of others, or stands over 1.2 Å above one and clearly further from the slab, so an upright one counts. Any other is called flat, and can be tilted, puckered or even three-dimensional. Either may be a saddle. This method missed our own marks against measurements. In r²SCAN+rVV10, dimers' binding on metals had a median error of 47% (0.09 eV; always guessing the measured median gives 34%), too strong in 6 of 14, with the right sign in 10 of 11 changes over 0.1 eV. Lone atoms' binding, nearly all on metals, had a median error of 26% (0.53 eV; always guessing the measured median gives 15%), too strong in 21 of 26, with the right sign in 48 of 62 changes over 0.1 eV. Whether the flat cluster of six is the lower gave the observed wetting in 50 of 59 pairs, and wrongly said 'wets' in 9 and 'does not wet' in 0, while guessing that metals alone are wetted gets 50. No nitride, silica or passivated face was among these. The search can miss a form's lowest cluster, and the slab, its mesh or a sheet's cell can be too small. A search of twice the effort from another seed, on 25 random pairs whose surface mostly stays intact, ended over 0.1 eV lower for 8 of 129 structures and as much higher for 1 (by at most 1.2 eV, or 11% of that one's binding against free atoms). It found 6 forms that the first hadn't, and missed 3. With a denser mesh (and a metal one layer thicker) or a wider sheet, the binding per atom of 12 clusters of four against free atoms moved by at most 0.09 eV (2%). Heaped less flat moved by at most 0.11 eV (10% of its mean size), but for one case whose new search missed the lowest heap, by 2.0 eV."], "members": [{"member": "2 atoms", "note": "Its own record lists doubts.", "PBEsol": 0.13, "r²SCAN+rVV10": 0.13, "RPBE": 0.13}, {"member": "3 atoms", "note": "Its own record lists doubts.", "PBEsol": 0.5, "r²SCAN+rVV10": 0.37, "RPBE": 0.37}, {"member": "4 atoms", "note": "Its own record lists doubts.", "PBEsol": 0.41, "r²SCAN+rVV10": 0.37, "RPBE": 0.33}, {"member": "5 atoms", "note": "Its own record lists doubts.", "PBEsol": 0.52, "r²SCAN+rVV10": 0.39, "RPBE": 0.41}, {"member": "6 atoms", "note": "Its own record lists doubts.", "PBEsol": 0.45, "r²SCAN+rVV10": 0.44, "RPBE": 0.36}], "agreement": {"margin": 0.05, "r²SCAN+rVV10 against PBEsol": {"on_each_member's_sign": {"agree": 5, "disagree": 0}, "on_each_pair's_order": {"agree": 4, "disagree": 0, "too_close_to_tell": 6}, "mean_difference": -0.062, "mean_absolute_difference_as_percent_of_the_mean_size": 15.4, "mean_absolute_difference_in_changes_between_members_as_percent_of_their_mean_size": 43.7}, "RPBE against PBEsol": {"on_each_member's_sign": {"agree": 5, "disagree": 0}, "on_each_pair's_order": {"agree": 5, "disagree": 0, "too_close_to_tell": 5}, "mean_difference": -0.082, "mean_absolute_difference_as_percent_of_the_mean_size": 20.4, "mean_absolute_difference_in_changes_between_members_as_percent_of_their_mean_size": 33.3}}}, {"quantity": "energy per atom over the bulk metal, in eV", "methods_and_checks": ["Slab DFT in our DFT code, on the lowest flat and heaped clusters that a search with learned potentials and DFT found. Each semilocal method relaxed those, and any hybrid's or VASP's values are single points. A positive binding is a gain. One that breaks or much stretches a bond of the slab counts as reacted, and is used only where no other was found, or where most clusters react. A cluster is heaped if an atom sits on top of others, or stands over 1.2 Å above one and clearly further from the slab, so an upright one counts. Any other is called flat, and can be tilted, puckered or even three-dimensional. Either may be a saddle. This method missed our own marks against measurements. In r²SCAN+rVV10, dimers' binding on metals had a median error of 47% (0.09 eV; always guessing the measured median gives 34%), too strong in 6 of 14, with the right sign in 10 of 11 changes over 0.1 eV. Lone atoms' binding, nearly all on metals, had a median error of 26% (0.53 eV; always guessing the measured median gives 15%), too strong in 21 of 26, with the right sign in 48 of 62 changes over 0.1 eV. Whether the flat cluster of six is the lower gave the observed wetting in 50 of 59 pairs, and wrongly said 'wets' in 9 and 'does not wet' in 0, while guessing that metals alone are wetted gets 50. No nitride, silica or passivated face was among these. The search can miss a form's lowest cluster, and the slab, its mesh or a sheet's cell can be too small. A search of twice the effort from another seed, on 25 random pairs whose surface mostly stays intact, ended over 0.1 eV lower for 8 of 129 structures and as much higher for 1 (by at most 1.2 eV, or 11% of that one's binding against free atoms). It found 6 forms that the first hadn't, and missed 3. With a denser mesh (and a metal one layer thicker) or a wider sheet, the binding per atom of 12 clusters of four against free atoms moved by at most 0.09 eV (2%). Heaped less flat moved by at most 0.11 eV (10% of its mean size), but for one case whose new search missed the lowest heap, by 2.0 eV."], "members": [{"member": "2 atoms", "note": "Its own record lists doubts.", "PBEsol": 0.9, "r²SCAN+rVV10": 0.54, "RPBE": 0.64}, {"member": "3 atoms", "note": "Its own record lists doubts.", "PBEsol": 0.75, "r²SCAN+rVV10": 0.44, "RPBE": 0.53}, {"member": "4 atoms", "note": "Its own record lists doubts.", "PBEsol": 0.7, "r²SCAN+rVV10": 0.39, "RPBE": 0.49}, {"member": "5 atoms", "note": "Its own record lists doubts.", "PBEsol": 0.65, "r²SCAN+rVV10": 0.36, "RPBE": 0.45}, {"member": "6 atoms", "note": "Its own record lists doubts.", "PBEsol": 0.63, "r²SCAN+rVV10": 0.33, "RPBE": 0.43}], "agreement": {"margin": 0.04, "r²SCAN+rVV10 against PBEsol": {"on_each_member's_sign": {"agree": 5, "disagree": 0}, "on_each_pair's_order": {"agree": 8, "disagree": 0, "too_close_to_tell": 2}, "mean_difference": -0.314, "mean_absolute_difference_as_percent_of_the_mean_size": 43.3, "mean_absolute_difference_in_changes_between_members_as_percent_of_their_mean_size": 23.4}, "RPBE against PBEsol": {"on_each_member's_sign": {"agree": 5, "disagree": 0}, "on_each_pair's_order": {"agree": 7, "disagree": 0, "too_close_to_tell": 3}, "mean_difference": -0.218, "mean_absolute_difference_as_percent_of_the_mean_size": 30.0, "mean_absolute_difference_in_changes_between_members_as_percent_of_their_mean_size": 21.9}}}, {"quantity": "heaped less flat, for the whole cluster (positive if flat is lower), in eV", "methods_and_checks": ["Slab DFT in our DFT code, on the lowest flat and heaped clusters that a search with learned potentials and DFT found. Each semilocal method relaxed those, and any hybrid's or VASP's values are single points. A positive binding is a gain. One that breaks or much stretches a bond of the slab counts as reacted, and is used only where no other was found, or where most clusters react. A cluster is heaped if an atom sits on top of others, or stands over 1.2 Å above one and clearly further from the slab, so an upright one counts. Any other is called flat, and can be tilted, puckered or even three-dimensional. Either may be a saddle. This method missed our own marks against measurements. In r²SCAN+rVV10, dimers' binding on metals had a median error of 47% (0.09 eV; always guessing the measured median gives 34%), too strong in 6 of 14, with the right sign in 10 of 11 changes over 0.1 eV. Lone atoms' binding, nearly all on metals, had a median error of 26% (0.53 eV; always guessing the measured median gives 15%), too strong in 21 of 26, with the right sign in 48 of 62 changes over 0.1 eV. Whether the flat cluster of six is the lower gave the observed wetting in 50 of 59 pairs, and wrongly said 'wets' in 9 and 'does not wet' in 0, while guessing that metals alone are wetted gets 50. No nitride, silica or passivated face was among these. The search can miss a form's lowest cluster, and the slab, its mesh or a sheet's cell can be too small. A search of twice the effort from another seed, on 25 random pairs whose surface mostly stays intact, ended over 0.1 eV lower for 8 of 129 structures and as much higher for 1 (by at most 1.2 eV, or 11% of that one's binding against free atoms). It found 6 forms that the first hadn't, and missed 3. With a denser mesh (and a metal one layer thicker) or a wider sheet, the binding per atom of 12 clusters of four against free atoms moved by at most 0.09 eV (2%). Heaped less flat moved by at most 0.11 eV (10% of its mean size), but for one case whose new search missed the lowest heap, by 2.0 eV."], "members": [{"member": "4 atoms", "note": "Its own record lists doubts.", "PBEsol": 1.06, "r²SCAN+rVV10": 1.49, "RPBE": 0.86}, {"member": "5 atoms", "note": "Its own record lists doubts.", "PBEsol": 0.89, "r²SCAN+rVV10": 1.05, "RPBE": 0.69}, {"member": "6 atoms", "note": "Its own record lists doubts.", "PBEsol": 0.57, "r²SCAN+rVV10": 0.75, "RPBE": 0.51}], "agreement": {"margin": 0.05, "r²SCAN+rVV10 against PBEsol": {"on_each_member's_sign": {"agree": 3, "disagree": 0}, "on_each_pair's_order": {"agree": 3, "disagree": 0}, "mean_difference": 0.257, "mean_absolute_difference_as_percent_of_the_mean_size": 30.6, "mean_absolute_difference_in_changes_between_members_as_percent_of_their_mean_size": 55.1}, "RPBE against PBEsol": {"on_each_member's_sign": {"agree": 3, "disagree": 0}, "on_each_pair's_order": {"agree": 3, "disagree": 0}, "mean_difference": -0.153, "mean_absolute_difference_as_percent_of_the_mean_size": 18.3, "mean_absolute_difference_in_changes_between_members_as_percent_of_their_mean_size": 28.6}}}]}